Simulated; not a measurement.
{"reaction": "Mo(N(CH3)2)4 + cyclo[NHSiH2NHSiH2] → Mo(cyclo[NSiH2NHSiH2])(N(CH3)2)3 + HN(CH3)2", "site": "cyclo[NHSiH2NHSiH2] stands for a silazane ring of two Si. The surface is silicon nitride.", "what": "Exchange. It breaks Mo–N and H–N, and makes Mo–N and H–N.", "about": "In area-selective deposition, unwanted growth often starts at a few sites or flaws of the surface that should stay bare. This is one first reaction at such a site, of a precursor, a fragment of one, an inhibitor, a co-reactant or a by-product. The second reactant is a small molecule that stands for one site of a surface, and its other groups only cap the bonds that would go on into the solid. It's free in the gas, so it lacks the solid's stiffness, crowding and neighbouring sites, and a cap that bends round and binds can set a value or a trend. Each molecule is taken as a monomer, though some dimerise, as many of Al's do. The entropies and rates are those of two free molecules, so they don't give a chance of sticking to a surface. The reaction was listed by rule, so the same pair may react faster in another way, and its molecules may never have been made. A complex may be held by a cap, and needn't be the lowest. Formulas show which atoms were joined at the start, and no multiple bonds.", "method": {"program": "PySCF 2.15.1, in Gaussian basis sets with density fitting. Elements beyond Kr have scalar-relativistic core potentials, and lighter ones no relativity.", "search": "The learned potential OrbMol-v2 searched each molecule's shapes, conformers and spins. It sought the path from random guesses with the bonds half made, and by drawing the free molecules together, and followed each saddle down on both sides. Isomers of one complex are taken to interconvert freely.", "structures": "The lowest few forms of each molecule and the lowest path's saddles were relaxed in ωB97X-D3(BJ), in def2-TZVP with def2-SVP on C and H. So were that path's intermediates, and the reactants' complex and the deepest one where the potential binds them by over 34 kJ/mol, in one whole spin. That functional also gave the harmonic vibrations (by finite differences), the dipoles, the Mayer bond orders and the Hirshfeld charges, whose free atoms are spherical, spin-restricted Hartree–Fock ones. A structure that is marked as repeated is ωB97X-V's instead, as are its vibrations.", "energies": "Single points on those structures in def2-TZVPD, with no counterpoise correction. ωB97M-V is the main method, and each molecule has the spin that is lowest in it. Open shells are unrestricted, and so is a singlet saddle, pair's complex or molecule with a partly filled d shell, where ωB97X-D3(BJ) finds that lower. Those states were tested for stability only in that functional, from which the others start. The d⁰ molecules of Cr, Ru and Os were tested too, unless a doubt says otherwise, but are taken as open shells only where all four functionals prefer that by 8 kJ/mol or more, since exact exchange favours it. Other singlet molecules are restricted and untested. r²SCAN has no exact exchange, and usually puts barriers too low. Spin–orbit coupling is left out, but for the levels of free O, OH and halogen atoms, which are from separate first-order PBE0 runs in our DFT code.", "thermal_terms": "Ideal gases at 1 bar, of rigid rotors with unscaled harmonic vibrations, each in one conformer. The entropy of modes under about 100 cm⁻¹ is damped by Grimme's formula. All the methods share these terms.", "rates": "Transition-state theory from the free reactants over each saddle, with Eckart's tunnelling. That is in series with their meeting, as hard spheres 5 Å across, and with the products' parting, by detailed balance with such a meeting (or for a single product, with its falling apart at kT/h). They're forward rates, in the limit of high pressure, with any complex in a steady state. An error of 10 kJ/mol changes one eightfold at 300 °C. The shared entropies' error can be tenfold too, and isn't in the spread."}, "known_errors": ["Against measurements on small molecules, ωB97M-V missed three of our five marks. Its reaction enthalpies are off by 7 kJ/mol on average (8%) in 27 cases with no transition metal, which passed, and by 20 (24%) in 14 with one, which missed. Its 16 rates of abstraction are off threefold on average, which passed. Its 12 other rates are off twentyfold, and their changes between like cases by 106%, which missed. The worst are its only two of transition metals: Ti(NMe2)4 with NH3 is ten million times too slow, for no known reason, and Fe(CO)4 with H2, which changes spin, 20,000 times too fast. Its 20 activation energies are off by 7 kJ/mol (42%), which missed. In that order CCSD(T), which lacks that Ti case, is off by 6%, 16%, elevenfold, eightfold and 21%. Four more cases have no calculated rate. Nearly all the rates are of silanes and germanes, and none is of Mo, W, Ru, Rh or Ir, nor of an exchange between centres, a silylation, an addition to an oxo or a transfer of O.", "In 47 random cases with a rate, most of them small, a separate search from other random starts gave one over ten times higher in 1 (2%), by 300,000 times, and over ten times lower in 2.", "DFT refines only the potential's lowest saddle for a stage, unless that fails. ", "No site's model was checked against a measurement on a surface. So a small difference between two sites may be chance."], "molecules": {"Mo(N(CH3)2)4": {"spin": "singlet", "reacting_bonds": ["Mo–N 1.93 Å, order 0.96"], "charges_e": ["Mo +0.64"], "dipole_D": 0.0, "symmetry_number": 4}, "cyclo[NHSiH2NHSiH2]": {"spin": "singlet", "reacting_bonds": ["H–N 1.00 Å, order 0.96"], "dipole_D": 0.0, "symmetry_number": 4}, "Mo(cyclo[NSiH2NHSiH2])(N(CH3)2)3": {"spin": "singlet", "other_spins_over_it_kJ_mol": {"triplet": {"ωB97M-V": 33.6, "PW6B95-D3(BJ)": 33.1, "PBE0-D3(BJ)": 28.0, "r²SCAN-D4": 23.5}}, "reacting_bonds": ["Mo–N 1.96 Å, order 0.84"], "charges_e": ["Mo +0.67"], "dipole_D": 0.86, "symmetry_number": 1}, "HN(CH3)2": {"spin": "singlet", "reacting_bonds": ["H–N 1.01 Å, order 0.98"], "dipole_D": 1.07, "symmetry_number": 1}}, "reaction_enthalpy_at_298_K_kJ_mol": {"ωB97M-V": -1.2, "PW6B95-D3(BJ)": -4.7, "PBE0-D3(BJ)": -3.7, "r²SCAN-D4": 0.9, "range": "5.6 kJ/mol, of values near zero", "signs": "too near zero to tell"}, "of_which_zero_point_kJ_mol": 3.3, "reaction_entropy_at_298_K_J_mol_K": 17.5, "ωB97M-V_reaction_free_energy_at_1_bar_kJ_mol": {"100 °C": -7.3, "200 °C": -8.4, "300 °C": -9.3, "400 °C": -10.1}, "paths": [{"whole_spin": "singlet", "tries": 248, "path": "The lowest found. A lower one may exist.", "stages": [{"saddle_between": "the reactants' complex and the products' complex, by descents on the potential, whose saddle is like this one", "imaginary_mode_cm-1": "1162i", "enthalpy_over_the_free_reactants_at_298_K_kJ_mol": {"ωB97M-V": 42.8, "PW6B95-D3(BJ)": 41.3, "PBE0-D3(BJ)": 39.6, "r²SCAN-D4": 41.7, "range": "3.2 kJ/mol, 8% of their mean size", "signs": "agree"}, "of_which_zero_point_kJ_mol": 1.0, "entropy_at_298_K_J_mol_K": -194.7, "parting": ["Mo–N 2.14 Å, order 0.62", "H–N 1.23 Å, order 0.50"], "forming": ["Mo–N 2.39 Å, order 0.37", "H–N 1.33 Å, order 0.38"], "charge_on_the_first_reactants_atoms_e": 0.19, "structure_Å": "Mo 0.00 0.00 0.00; C 0.62 -1.11 -2.63; H 1.56 -0.64 -2.30; H 0.40 -0.75 -3.65; H 0.80 -2.20 -2.69; N -0.48 -0.80 -1.72; C -1.65 -1.55 -2.15; H -1.97 -1.24 -3.16; H -1.43 -2.63 -2.19; H -2.50 -1.41 -1.47; C 2.86 0.62 0.83; H 3.11 1.61 1.23; H 3.78 0.20 0.37; H 2.56 -0.03 1.66; N 1.79 0.68 -0.16; C 2.10 1.62 -1.22; H 1.23 1.73 -1.90; H 2.95 1.27 -1.83; H 2.36 2.62 -0.83; C 1.34 -2.41 1.03; H 0.92 -3.40 0.79; H 1.98 -2.10 0.18; H 1.98 -2.53 1.92; N 0.28 -1.43 1.25; C -0.57 -1.83 2.35; H 0.04 -1.99 3.27; H -1.30 -1.04 2.58; H -1.11 -2.77 2.15; C -0.77 2.93 0.39; H 0.20 3.41 0.16; H -1.40 3.67 0.93; H -1.27 2.72 -0.58; N -0.61 1.70 1.14; C 0.04 1.92 2.42; H 1.06 2.35 2.30; H 0.14 0.97 2.96; H -0.54 2.62 3.05; N -2.34 0.08 0.48; H -1.69 0.94 1.08; Si -3.58 0.80 -0.51; H -3.29 0.90 -1.97; H -3.97 2.17 -0.08; N -4.66 -0.47 -0.04; H -5.63 -0.68 -0.22; Si -3.45 -1.14 1.02; H -3.08 -2.54 0.69; H -3.80 -1.11 2.47"}], "lowest_complexes_found": [{"what": "the products' complex", "enthalpy_over_the_free_reactants_at_298_K_kJ_mol": {"ωB97M-V": -41.1, "PW6B95-D3(BJ)": -43.3, "PBE0-D3(BJ)": -45.5, "r²SCAN-D4": -39.0, "range": "6.5 kJ/mol, 15% of their mean size", "signs": "agree"}, "entropy_at_298_K_J_mol_K": -178.0, "parting": ["Mo–N 3.40 Å, order 0.00", "H–N 2.71 Å, order 0.00"], "forming": ["Mo–N 1.95 Å, order 0.94", "H–N 1.02 Å, order 0.92"], "other_bonds_between_the_two": ["N–Si 2.24 Å, order 0.37"], "charge_on_the_first_reactants_atoms_e": 0.35}]}], "rates": {"°C": [100, 200, 300, 400], "log10_rate_constant_cm3_per_molecule_and_s": {"ωB97M-V": [-22.1, -20.8, -19.9, -19.2], "PW6B95-D3(BJ)": [-21.9, -20.6, -19.7, -19.0], "PBE0-D3(BJ)": [-21.7, -20.5, -19.6, -18.9], "r²SCAN-D4": [-22.0, -20.7, -19.8, -19.1], "range": [0.4, 0.3, 0.3, 0.3]}, "ωB97M-V_log10_chance_per_collision": [-12.6, -11.3, -10.4, -9.7], "ωB97M-V_limited_at_300_°C_by": "a saddle", "ωB97M-V_tunnelling_factor_at_the_highest_saddle": [2.6, 1.8, 1.5, 1.3]}, "doubts": ["Some of these results are doubtful; see the notes after them."], "notes_on_the_results": {"doubts": ["cyclo[NHSiH2NHSiH2] has an imaginary mode, of 164i cm⁻¹, which is counted as real. A lower structure may lie near."]}, "run_times": ["search over shapes, conformers and spins, with the learned potential OrbMol-v2, 2 runs (37 atoms): 236 to 329 s each on 16 vCPUs (AMD EPYC).", "ωB97X-D3(BJ) relaxations and vibrations, and single points in four functionals, in PySCF (37 atoms): 9,004 s on 16 vCPUs (AMD EPYC).", "search over shapes, conformers and spins, with the learned potential OrbMol-v2, 2 runs (10 atoms): 25 to 28 s each on 4 vCPUs (AMD EPYC).", "ωB97X-D3(BJ) relaxations and vibrations, and single points in four functionals, in PySCF (10 atoms): 187 s on 8 vCPUs (AMD EPYC).", "ωB97X-D3(BJ) relaxations and vibrations, and single points in four functionals, in PySCF (37 atoms): 7,329 s on 32 vCPUs (AMD EPYC).", "ωB97X-D3(BJ) relaxations and vibrations, and single points in four functionals, in PySCF (10 atoms): 95 s on 4 vCPUs (AMD EPYC).", "search for a reaction's path, with the learned potential OrbMol-v2 (47 atoms): 3,397 s on 16 vCPUs (Intel Xeon).", "ωB97X-D3(BJ) saddle search and vibrations, and single points in four functionals, in PySCF (47 atoms): 14,926 s on 32 vCPUs (AMD EPYC).", "ωB97X-D3(BJ) relaxation of a complex, its vibrations, and single points in four functionals, in PySCF, 2 runs (47 atoms): 16,699 to 26,698 s each on 32 vCPUs (AMD EPYC).", "ωB97X-V relaxation of a complex, its vibrations, and single points in four functionals, in PySCF (47 atoms): 54,083 s on 32 vCPUs (AMD EPYC).", "search for a reaction's path, with the learned potential OrbMol-v2 (47 atoms): 1,943 s on 32 vCPUs (AMD EPYC)."]}